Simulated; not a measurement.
{"property": "migration barrier, by several methods", "host": "InP", "host_structure": "zinc-blende", "defect": "interstitial Sb", "charge": 1, "unpaired_electrons": 0, "definition": "The highest point of the lowest path that was found on which the guest can travel without end in at least one direction, counted from the defect's lowest form (a form is a relaxed local minimum), at a fixed charge and spin. As for diffusion in equilibrium, the path needn't pass through that form, though a guest that starts there has to get out of it first. The guest may take a host atom's site while that atom stays beside it (within 3.3 Å for the lowest form, unless the path has a lower one, and about 4.7 Å on the way, or 0.3 Å more in the larger cell). It leaves out the energy to form the defect, and any trapping at others. That path is r²SCAN's, for travel in all three dimensions. A rough first look in r²SCAN tried the charges +3, +1, 0 and −1. This one was taken as the lowest of those over part of the gap. It needn't be the stable one at a given Fermi level.", "in_every_method": "The structures are r²SCAN's, in fixed supercells on the host's r²SCAN lattice, and the other methods' values are at those. A method shares the doubts of those that it builds on. There is no zero-point, thermal or spin–orbit term, and the two functionals have no added dispersion term. The values are for supercells with no spin polarisation, and a state with opposite moments on two parts of the defect can be lower. A charged cell has a uniform background, and no correction, which would nearly cancel in a barrier.", "check_against_measurements": "The measured barriers were of guests and vacancies, mostly in silicon, all under 2.1 eV, and none of a halogen. RPA+ and CCSD(T) came no nearer than r²SCAN. The search can miss a lower form or path, which no later method would mend, and a measured barrier can include trapping or be along a harder direction.", "methods": [{"method": "r²SCAN", "program": "dft", "how": "Plane-wave PAW DFT, on the host's r²SCAN lattice, with the supercell fixed and all atoms free. Forms were relaxed from many starts and joined by climbing-image elastic bands, in r²SCAN at 420 eV, in 64 sites with 2×2×2 k-points. The search then went on from its low forms and hops in 216 sites with one mean-value k-point. In all it took 135 relaxations and 100 bands in r²SCAN. r²SCAN's barrier is from single points on the deciding structures, at 520 eV with 2×2×2 k-points. Those runs were made earlier, and aren't among the times below.", "known_error": "It missed 20 measured barriers in covalent semiconductors by 0.11 eV on average (at worst 0.75 too low).", "barrier_eV": 1.04}, {"method": "HSE06", "program": "dft", "how": "r²SCAN's value, plus the change from r²SCAN to HSE06 in self-consistent single points, in 64 sites at 520 eV with 2×2×2 k-points.", "known_error": "It missed 20 measured barriers in covalent semiconductors by 0.14 eV on average (at worst 0.76 too low).", "barrier_eV": 1.09}, {"method": "RPA+ on r²SCAN's orbitals", "program": "dft", "how": "r²SCAN's value, plus the change from r²SCAN to exact exchange with random-phase correlation and a local short-range correction, evaluated once on r²SCAN's orbitals. That is for the whole cell of 64 sites at 500 eV, without the cores' correlation, at the one k-point (½, ½, 0).", "known_error": "It missed 19 measured barriers in covalent semiconductors by 0.11 eV on average (at worst 0.78 too low). Another k-point moved its change by up to 0.24 eV in a test with a small gap, and by 0.03 or less in four others.", "barrier_eV": 0.96, "each_run_with_its_scf": ["20.9 minutes on 32 vCPUs, with 20 GiB", "23.4 minutes on 32 vCPUs, with 20 GiB"]}, {"method": "RPA+ on HSE06's orbitals", "program": "dft", "how": "HSE06's value, plus the change from HSE06 to exact exchange with random-phase correlation and a local short-range correction, evaluated once on HSE06's orbitals. That is for the whole cell of 64 sites at 500 eV, without the cores' correlation, at the one k-point (½, ½, 0).", "known_error": "It missed 20 measured barriers in covalent semiconductors by 0.11 eV on average (at worst 0.77 too low). Other k-points moved its change by up to 0.05 eV in five hops in Si and Ge.", "barrier_eV": 0.97, "each_run_with_its_scf": ["22.6 minutes on 32 vCPUs, with 28 GiB", "26.7 minutes on 32 vCPUs, with 28 GiB"]}, {"method": "CCSD(T) embedded in RPA+", "program": "dft", "how": "The value in RPA+ on HSE06's orbitals, plus the change when coupled cluster with singles, doubles and perturbative triples replaces it for 86 electrons on and around 1 Sb, 4 P and 4 In, in the same cell and at the same k-point. It keeps about 8 to 11 virtual natural orbitals for each occupied one, with an MP2 correction for more. The rest of the crystal stays in RPA+.", "known_error": "It missed 20 measured barriers in covalent semiconductors by 0.11 eV on average (at worst 0.73 too low). A larger region or more virtual orbitals moved it by up to 0.03 eV in five simple closed-shell hops.", "doubts": ["Some of these results are doubtful; see the notes after them."], "barrier_eV": 0.96, "each_run_with_its_scf_and_rpa": ["119.9 minutes on 60 vCPUs, with 57 GiB", "151.2 minutes on 60 vCPUs, with 57 GiB"], "notes_on_the_results": {"doubts": ["The region's orbitals weren't clearly set apart from the rest in both structures, so the two regions may not be alike."]}}], "warnings_in_those_runs": {"correlation_precision": "With these settings, the correlated method runs partly below double precision."}, "structures": {"about": "r²SCAN's places in the smaller cell, in Å, of the atoms near the change, at the minimum and then at the saddle, where like atoms are paired by nearness. The saddle needn't lie beside the minimum, so the arrows needn't show a single hop, and an atom's periodic image may be nearer to the guest than the place that is shown. A star marks CCSD(T)'s region.", "unit_cell_ang": [[5.907, 0.0, 0.0], [0.0, 5.907, 0.0], [0.0, 0.0, 5.907]], "supercell_ang": [[0.0, 0.0, 11.814], [11.814, 0.0, 0.0], [0.0, 11.814, 0.0]], "atoms": ["Sb* 0.00 0.00 0.00 → -0.25 1.38 -0.23", "P* 0.95 -2.34 -0.38 → 0.59 -0.72 0.60", "In* 1.26 -1.43 -2.62 → 1.41 -1.57 -1.66", "P* 2.93 -2.98 0.25 → 2.91 -2.96 -0.11", "P* 2.94 0.20 -3.26 → 2.80 0.08 -3.04", "P* -0.40 -3.02 -3.53 → -0.17 -2.90 -3.09", "In* -1.75 -1.50 1.55 → -1.67 -1.57 1.43", "In* -1.63 1.56 -1.78 → -2.13 1.74 -2.11", "In* 1.56 1.70 1.52 → 1.74 1.83 1.75", "In 1.35 -4.54 1.59 → 1.37 -4.36 1.39"]}, "run_times": ["r²SCAN single point, in the DFT code, 2 runs (65 atoms): 21 to 22 s each on 16 vCPUs (AMD EPYC).", "HSE06 single point, in the DFT code, 2 runs (65 atoms): 134 to 147 s each on 16 vCPUs (AMD EPYC).", "RPA+ single point on r²SCAN's orbitals, in the DFT code, 2 runs (65 atoms): 1,255 to 1,405 s each on 32 vCPUs (AMD EPYC).", "RPA+ single point on HSE06's orbitals, in the DFT code, 2 runs (65 atoms): 1,361 to 1,602 s each on 32 vCPUs (AMD EPYC).", "CCSD(T) within RPA+ single point on HSE06's orbitals, in the DFT code, 2 runs (65 atoms): 7,197 to 9,074 s each on 60 vCPUs (Intel Xeon)."]}